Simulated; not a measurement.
{"formula": "SbB2O4F", "space_group": "P3_2", "property": "phonon spectrum", "method": {"name": "harmonic phonons by finite displacements in r²SCAN", "program": "The DFT code for the forces and phonopy 4.13 for the interpolation, with our own scripts for the force constants and sums", "known_error": "In our tests of r²SCAN on insulators without moments, the highest optical frequency at Γ, without any longitudinal shift, was typically 1.3% from the measured one (91 crystals) and the entropy at 298 K 1.2% (62), with nine in ten within about 6 and 4%, but one soft polar mode was 30% too low."}, "notes": ["The force constants are from frozen waves at 4 distinct wavevectors, on a superlattice that is at least 12 Å across.", "The LO–TO splitting is from Born charges and ε∞ found by perturbation theory with r²SCAN.", "The optical frequencies at Γ are without the shift of the longitudinal modes.", "The sums over the modes are given whether or not the crystal survives to each temperature, and leave out anharmonicity and thermal expansion.", "An instability between the calculated wavevectors could be missed, as could a weak one to a uniform strain.", "The Debye temperature is that of a Debye spectrum with the same mean frequency, and can lie far from the usual one, which rests on the sound waves.", "The dispersion's lines are in the reciprocal axes of the conventional cell, and run from Γ up to the wave that doubles the primitive cell. A point with * is interpolated, which is least sure for the lowest branches, and can make a real mode imaginary. At ζ = 0 the longitudinal modes have their shift for that direction.", "The values leave out spin–orbit coupling.", "The remaining notes are on the crystal's structure and ground state.", "The gap in r²SCAN is typically 20 to 30% too narrow, by our tests.", "With spin–orbit coupling a gap in r²SCAN is usually too narrow, so it needn't be nearer the real one than the gap without."], "structure": {"cell": {"a": 6.771, "c": 6.382}, "sites": [["Sb", "3a", 0.0338, 0.2754, 0], ["B", "3a", 0.0331, 0.3039, 0.4401], ["B", "3a", 0.5434, 0.3077, 0.993], ["O", "3a", 0.0711, 0.9003, 0.6349], ["O", "3a", 0.3132, 0.1435, 0.9247], ["O", "3a", 0.4546, 0.0521, 0.6129], ["O", "3a", 0.5547, 0.2884, 0.2202], ["F", "3a", 0.2252, 0.4737, 0.5441]], "relaxed_in": "r²SCAN", "starting_structure": "a guess, made by putting other elements into another crystal's structure, and relaxing or resizing it with learned potentials"}, "values": {"has_imaginary_modes": false, "highest_frequency_cm-1": 1175, "optical_frequencies_at_gamma_cm-1": [101, 101, 103, 114, 114, 125, 139, 140, 140, 163, 165, 165, 174, 196, 196, 213, 247, 247, 268, 268, 316, 322, 340, 340, 394, 423, 442, 460, 460, 478, 478, 517, 517, 542, 543, 543, 580, 580, 592, 615, 650, 650, 680, 724, 724, 762, 769, 769, 850, 853, 853, 892, 892, 896, 921, 942, 942, 956, 992, 992, 999, 1040, 1040, 1043, 1070, 1070, 1071, 1127, 1127], "highest_longitudinal_frequency_at_gamma_cm-1": 1171, "frequencies_at_zone_boundary_cm-1": {"M": [53, 69, 75, 94, 103, 115, 123, 130, 132, 135, 146, 156, 163, 171, 176, 184, 195, 216, 219, 240, 253, 263, 291, 301, 324, 343, 357, 398, 431, 442, 453, 464, 472, 478, 509, 524, 538, 545, 552, 579, 581, 607, 615, 643, 651, 680, 722, 726, 749, 764, 770, 853, 862, 881, 892, 893, 899, 928, 937, 944, 952, 998, 1005, 1026, 1030, 1048, 1060, 1078, 1086, 1111, 1126, 1149], "A": [65, 81, 81, 93, 112, 112, 117, 128, 128, 139, 144, 144, 169, 169, 172, 189, 189, 206, 236, 254, 254, 302, 302, 303, 329, 343, 343, 408, 408, 433, 448, 448, 472, 472, 482, 494, 551, 551, 554, 577, 577, 580, 636, 636, 698, 698, 705, 741, 741, 744, 778, 845, 845, 888, 893, 893, 894, 921, 945, 945, 974, 974, 991, 1029, 1047, 1047, 1060, 1060, 1072, 1111, 1166, 1166], "L": [69, 82, 89, 96, 103, 106, 121, 132, 136, 141, 150, 163, 168, 173, 182, 189, 206, 215, 238, 256, 265, 286, 294, 310, 319, 335, 357, 401, 413, 438, 450, 456, 460, 478, 488, 506, 547, 555, 562, 565, 579, 582, 634, 642, 680, 683, 694, 736, 737, 751, 768, 855, 862, 893, 893, 896, 903, 934, 938, 952, 964, 968, 1000, 1015, 1030, 1034, 1053, 1073, 1094, 1124, 1136, 1175]}, "dispersion_cm-1": {"(ζ, 0, 0)": {"ζ = 0": [0, 0, 0, 101, 103, 108, 114, 125, 130, 139, 140, 151, 163, 165, 170, 174, 196, 213, 228, 247, 249, 268, 290, 316, 322, 340, 343, 394, 423, 442, 460, 462, 478, 483, 517, 521, 542, 543, 544, 580, 581, 592, 615, 650, 650, 680, 724, 731, 762, 769, 788, 850, 853, 870, 892, 892, 896, 921, 942, 956, 957, 992, 999, 1026, 1040, 1043, 1057, 1070, 1071, 1127, 1127, 1159], "ζ = 1/4*": [40, 48, 66, 93, 102, 111, 121, 126, 130, 139, 147, 152, 158, 164, 177, 182, 202, 206, 223, 245, 251, 266, 287, 310, 333, 340, 343, 394, 431, 438, 459, 462, 476, 479, 513, 522, 539, 545, 549, 579, 581, 601, 614, 648, 651, 680, 722, 729, 754, 768, 778, 851, 857, 875, 892, 892, 897, 924, 940, 951, 955, 997, 1004, 1020, 1034, 1043, 1061, 1074, 1080, 1120, 1127, 1155], "ζ = 1/2": [53, 69, 75, 94, 103, 115, 123, 130, 132, 135, 146, 156, 163, 171, 176, 184, 195, 216, 219, 240, 253, 263, 291, 301, 324, 343, 357, 398, 431, 442, 453, 464, 472, 478, 509, 524, 538, 545, 552, 579, 581, 607, 615, 643, 651, 680, 722, 726, 749, 764, 770, 853, 862, 881, 892, 893, 899, 928, 937, 944, 952, 998, 1005, 1026, 1030, 1048, 1060, 1078, 1086, 1111, 1126, 1149]}, "(ζ, ζ, 0)": {"ζ = 0": [0, 0, 0, 101, 103, 108, 114, 125, 130, 139, 140, 151, 163, 165, 170, 174, 196, 213, 228, 247, 249, 268, 290, 316, 322, 340, 343, 394, 423, 442, 460, 462, 478, 483, 517, 521, 542, 543, 544, 580, 581, 592, 615, 650, 650, 680, 724, 731, 762, 769, 788, 850, 853, 870, 892, 892, 896, 921, 942, 956, 957, 992, 999, 1026, 1040, 1043, 1057, 1070, 1071, 1127, 1127, 1159], "ζ = 1/3*": [62, 73, 74, 92, 94, 116, 124, 126, 130, 137, 150, 155, 170, 176, 177, 184, 193, 203, 230, 236, 251, 260, 299, 301, 323, 337, 364, 398, 428, 445, 456, 462, 474, 476, 508, 528, 536, 545, 554, 576, 587, 606, 614, 644, 647, 680, 724, 724, 755, 762, 763, 864, 865, 871, 893, 893, 897, 931, 933, 943, 951, 995, 1012, 1026, 1037, 1038, 1063, 1087, 1099, 1111, 1123, 1129], "ζ = 1/2": [53, 69, 75, 94, 103, 115, 123, 130, 132, 135, 146, 156, 163, 171, 176, 184, 195, 216, 219, 240, 253, 263, 291, 301, 324, 343, 357, 398, 431, 442, 453, 464, 472, 478, 509, 524, 538, 545, 552, 579, 581, 607, 615, 643, 651, 680, 722, 726, 749, 764, 770, 853, 862, 881, 892, 893, 899, 928, 937, 944, 952, 998, 1005, 1026, 1030, 1048, 1060, 1078, 1086, 1111, 1126, 1149]}, "(0, 0, ζ)": {"ζ = 0": [0, 0, 0, 101, 101, 104, 114, 114, 131, 139, 140, 140, 164, 165, 165, 187, 196, 196, 247, 247, 265, 268, 268, 317, 337, 340, 340, 396, 425, 444, 460, 460, 478, 478, 517, 517, 542, 543, 543, 580, 580, 606, 617, 650, 650, 681, 724, 724, 763, 769, 769, 850, 853, 853, 892, 892, 899, 927, 942, 942, 966, 992, 992, 1036, 1040, 1040, 1067, 1070, 1070, 1127, 1127, 1171], "ζ = 1/4*": [41, 46, 81, 97, 101, 103, 118, 118, 130, 138, 142, 149, 164, 168, 170, 187, 190, 204, 244, 254, 254, 277, 280, 309, 338, 339, 344, 399, 430, 441, 448, 451, 469, 484, 500, 504, 546, 546, 550, 580, 580, 585, 624, 641, 679, 689, 714, 735, 750, 754, 780, 843, 850, 874, 891, 893, 895, 927, 932, 955, 971, 976, 995, 1037, 1040, 1042, 1064, 1067, 1068, 1115, 1149, 1171], "ζ = 1/2": [65, 81, 81, 93, 112, 112, 117, 128, 128, 139, 144, 144, 169, 169, 172, 189, 189, 206, 236, 254, 254, 302, 302, 303, 329, 343, 343, 408, 408, 433, 448, 448, 472, 472, 482, 494, 551, 551, 554, 577, 577, 580, 636, 636, 698, 698, 705, 741, 741, 744, 778, 845, 845, 888, 893, 893, 894, 921, 945, 945, 974, 974, 991, 1029, 1047, 1047, 1060, 1060, 1072, 1111, 1166, 1166]}}, "density_of_states": {"bin_width_cm-1": 100, "percent_of_modes": [6, 17, 9, 6, 9, 10, 6, 7, 8, 7, 9, 4]}, "mean_frequency_cm-1": 551, "mean_frequency_by_element_cm-1": {"Sb": 150, "B": 850, "O": 555, "F": 341}, "debye_temperature_of_the_mean_frequency_K": 1058, "widest_gap_cm-1": 55, "branch_groups": [{"branches": 27, "range_cm-1": [0, 364], "kinetic_energy_percent": {"O": 39, "Sb": 33, "F": 22}}, {"branches": 24, "range_cm-1": [394, 788], "kinetic_energy_percent": {"O": 74, "B": 16}}, {"branches": 6, "range_cm-1": [843, 903], "kinetic_energy_percent": {"O": 61, "B": 36}}, {"branches": 15, "range_cm-1": [921, 1175], "kinetic_energy_percent": {"B": 69, "O": 27}}], "zero_point_energy_meV_per_atom": 102.6, "vibrational_free_energy_meV_per_atom": {"50 K": 102, "100 K": 101, "200 K": 94, "298 K": 82, "600 K": 17, "1000 K": -120}, "vibrational_entropy_J_per_K_mol_atoms": {"50 K": 1.0, "100 K": 3.7, "200 K": 9.3, "298 K": 14.3, "600 K": 26.9, "1000 K": 38.3}, "isochoric_heat_capacity_J_per_K_mol_atoms": {"50 K": 2.3, "100 K": 5.7, "200 K": 10.7, "298 K": 14.7, "600 K": 20.9, "1000 K": 23.3}, "isochoric_specific_heat_at_298_K_J_per_g_K": 0.518, "mean_on_site_force_constant_N_per_m": {"Sb": 230, "B": 508, "O": 363, "F": 208}, "rms_displacement_along_one_axis_at_298_K_Å": {"Sb": 0.075, "B": 0.074, "O": 0.084, "F": 0.121}, "rms_displacement_along_one_axis_at_0_K_Å": {"Sb": 0.034, "B": 0.05, "O": 0.053, "F": 0.067}, "rms_displacement_by_axis_at_298_K_Å": {"Sb": {"c": 0.071, "perpendicular to c": 0.077}, "B": {"c": 0.07, "perpendicular to c": 0.075}, "O": {"c": 0.077, "perpendicular to c": 0.088}, "F": {"c": 0.106, "perpendicular to c": 0.128}}}, "ground_state": {"method": "r²SCAN", "program": "dft", "energy_above_hull_meV_per_atom": 8, "magnetic_order": "none"}, "notes_on_the_results": {"notes": ["The zone's boundary is listed only where a wave doubles the cell. The softest mode there has 47% of its kinetic energy on Sb, 29% on O and 16% on F, and moves the atoms mostly perpendicular to c. F moves furthest."]}, "run_times": {"this_property": ["r²SCAN single point, 49 runs (24 atoms, 48 k-points): 16 to 25 s each on 4 vCPUs (AMD EPYC), summing to 16 min.", "r²SCAN single point, 168 runs (48 atoms, 24 k-points): 9 to 36 s each on 16 vCPUs, summing to 43 min.", "r²SCAN DFPT permittivity and Born charges with their ground state (24 atoms, 4×4×4 k-mesh, further k-points of its own for the field's response): 13 s on 16 vCPUs (AMD EPYC).", "phonopy, phonon spectrum and thermal properties from given force constants (24 atoms): 15 s on 4 vCPUs (AMD EPYC).", "phonopy, phonon density of states from given force constants (24 atoms): 8 s on 4 vCPUs (AMD EPYC).", "phonopy, phonon dispersion from given force constants (24 atoms): 3 s on 4 vCPUs (AMD EPYC).", "Together these used 13 vCPU-hours."]}}